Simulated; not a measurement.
{"formula": "AuAl5S8", "space_group": "F-43m", "property": "effective masses", "method": {"name": "r²SCAN without spin–orbit coupling or phonons, as the bare bands' conductivity masses, averaged over each edge's carriers at 300 K", "program": "The DFT code and BoltzTraP2 26.3.1", "known_error": "In our tests against HSE06 with spin–orbit coupling, r²SCAN's mean masses were 8% off for the electrons of 12 semiconductors and 13% off for the holes of nine, which were mostly too light."}, "notes": ["The distance to the next band is the least at one k-point, among the states within 0.1 eV of the edge.", "Spin–orbit coupling on its heavy atoms can change the masses markedly.", "Coordinates of k are in the reciprocal axes of the conventional cell.", "The remaining notes are on the crystal's structure and ground state.", "The gap in r²SCAN is typically 20 to 30% too narrow, by our tests."], "structure": {"cell": {"a": 10.101}, "sites": [["Au", "4a", 0, 0, 0], ["Al", "4c", 0.25, 0.25, 0.25], ["Al", "16e", 0.6311, 0.6311, 0.6311], ["S", "16e", 0.3832, 0.3832, 0.3832], ["S", "16e", 0.8633, 0.8633, 0.8633]], "relaxed_in": "r²SCAN", "starting_structure": "a guess, made by putting other elements into another crystal's structure, and relaxing or resizing it with learned potentials"}, "values": {"electron_mass_mₑ": 0.28, "electron_density_of_states_mass_mₑ": 0.27, "effective_density_of_conduction_states_at_300_K_per_cm3": 3.4e+18, "conduction_bottom_at": "Γ", "distance_to_the_next_conduction_band_eV": 0.25, "hole_mass_mₑ": 1.2, "hole_density_of_states_mass_mₑ": 6.9, "effective_density_of_valence_states_at_300_K_per_cm3": 4.5e+20, "valence_top_at": "near k = (0.39, 0.39, 0.06)", "distance_to_the_next_valence_band_eV": 0.0}, "ground_state": {"method": "r²SCAN", "program": "dft", "energy_above_hull_meV_per_atom": 51, "magnetic_order": "none"}, "run_times": {"this_property": ["r²SCAN single point with band energies, 2 runs (14 atoms, 4×4×4 k-mesh): 7 s (bands at 1 k-point) and 11 s (bands at 16 k-points) on 4 vCPUs (AMD EPYC).", "r²SCAN single point with band energies, 5 runs (14 atoms, 4×4×4 k-mesh): from 11 s (bands at 84 k-points) to 21 s (bands at 320 k-points) on 16 vCPUs (AMD EPYC), summing to 77 s.", "BoltzTraP2, band interpolation and Boltzmann transport (14 atoms, 7 bands, 472 irreducible k-points): 9 s on 4 vCPUs (Intel Xeon).", "Together these used 22 vCPU-minutes."]}}